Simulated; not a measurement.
{"material": "P2₁/c As₂Se₃(010) on Fm-3m SnTe(110)", "family": "junctions of semiconductors and insulators", "design": {"substrate": "SnTe", "film": "As2Se3", "fit": 1}, "method": "One abrupt interface between two stoichiometric slabs in vacuum, at 0 K, with the film strained to the substrate. Indices are on the axes of each space group's standard setting. Each crystal was relaxed beforehand in r²SCAN+rVV10 in VASP. The learned potential PET-MAD ranked its faces and endings, and with D3 chose the arrangement, and but for magnetic metals and some other magnets set the film's thinning and inner displacements and each slab's far face, which DFT holds as they are. r²SCAN+rVV10 in our DFT code (PAW, 480 eV, dipole correction) relaxed up to 6 Å on each side of the interface, and the same atoms of each slab alone, for up to three pairs of endings. The values are those of the pair with the highest work of separation less the cost of its two cuts, which is the potential's less what the bare slabs gain in DFT. Band edges are those of the unstrained bulk crystals in HSE06, plus any spin–orbit shift, lined up by the atoms' potentials in each slab's middle, and followed to the interface along any field there. The spin–orbit shifts of SnTe are HSE06's own, on that build. They're how far the whole zone's edges move, against the mean potential, when the coupling is turned on. The spin–orbit shifts of As₂Se₃ are from r²SCAN in VASP.", "check_against_measurements": {"summary": "The valence offsets were compared with published measurements on 103 pairs, whatever face was measured, and the conduction offsets on 40, many of them derived from measured gaps. They were 0.91 and 0.93 eV off (root mean square). Half of the valence offsets were within 0.38 eV, but 19 missed by over 1 eV, and the worst by 3.9 eV. Sorted afterwards, those with a face that is said to be made neutral by a partly filled plane, or with a warning of a field, did no better than predicting no change, and those with a gap of over 6 eV were about 1.2 eV off. The work and the dipole are unchecked. About a fifth of the library was added after this comparison: most of its magnets, ordered alloys and semimetals, every crystal of over 24 atoms, and those with Pr, Nd or a noble gas.", "properties": {"valence offset": {"bar": "missed, with a mean error in a change of 0.92 eV, against a bar of 0.35 and 1.76 for predicting no change", "least_change_taken_as_resolved": "0.95 eV"}, "conduction offset": {"bar": "missed, with a mean error in a change of 0.70 eV, against a bar of 0.35 and 1.42 for predicting no change", "least_change_taken_as_resolved": "0.95 eV"}}}, "known_limit": "Our DFT code often warns that a k-mesh, which is shifted off Γ, lacks the crystal's symmetry. For 107 bulk crystals with that warning, the HSE06 gaps were within 0.1 eV of VASP's. Its effect on the slabs is untested.", "warnings": ["Nothing tests how far the two crystals would react in time, or whether this interface could be grown. Other faces, endings or oxygen contents can give very different values."], "caution": "Some of these results are doubtful; see the notes after them.", "substrate": {"formula": "SnTe", "space_group": "Fm-3m", "lattice_lengths_A": [6.337, 6.337, 6.337], "face": "(110)", "cells_in_the_ending": 1, "outer_planes_before_relaxing": "SnTe, SnTe at 2.2 Å", "on_the_relaxed_bare_face": "each element's outermost atom lies at a depth of 0.0 Å for Te and 0.2 Å for Sn", "hse06_gap_eV": null, "r2scan_rvv10_gap_without_spin_orbit_coupling_eV": 0.06, "spin_orbit_coupling_included": true, "bare_ionisation_energy_eV": null, "bare_electron_affinity_eV": null}, "film": {"formula": "As2Se3", "space_group": "P2_1/c", "lattice_lengths_A": [4.306, 9.982, 12.828], "face": "(010)", "cells_in_the_ending": 1, "outer_planes_before_relaxing": "Se₂, As₂Se at 1.0 Å, As₂Se at 2.2 Å, Se₂ at 3.0 Å", "on_the_relaxed_bare_face": "each element's outermost atom lies at a depth of 0.0 Å for Se and 0.8 Å for As", "note": "The lattice lengths are the unstrained crystal's, and the bare levels the strained film's.", "hse06_gap_eV": 1.95, "r2scan_rvv10_gap_without_spin_orbit_coupling_eV": 1.47, "spin_orbit_coupling_included": true, "bare_ionisation_energy_eV": 5.76, "bare_electron_affinity_eV": 3.81}, "fit": "1 cell of As₂Se₃(010) on 2 of SnTe(110), with [100] along [1-10], in 56.8 Å² and 90 atoms; the film is strained by +4.8% and +3.8% in the plane and −2.1% along its normal", "values": {"valence_offset_eV": null, "conduction_offset_eV": null, "work_of_separation_J_per_m2": 0.37, "shortest_distance_across_A": 3.37, "interface_dipole_eV": -0.09, "alignment": null}, "standard_errors": {"valence_offset_eV": null, "conduction_offset_eV": null, "interface_dipole_eV": 0.2}, "definitions": {"valence_offset_eV": "The film's valence edge less the substrate's.", "conduction_offset_eV": "The film's conduction edge less the substrate's.", "work_of_separation_J_per_m2": "The energy to part the interface into two relaxed slabs, with the film still strained.", "shortest_distance_across_A": "The shortest distance between an atom of the substrate and one of the film.", "interface_dipole_eV": "How far joining raises the film's levels against the substrate's, from where a common vacuum level puts them.", "standard_errors": "Rough allowances for tied endings, a field in a slab, charge in r²SCAN's bands or a semimetal's gap on the k-mesh. They aren't statistical, and leave out the method's own error."}, "search": ["the learned potential PET-MAD, with D3's dispersion, relaxed 32 placings, and has a work of separation of 0.40 J/m² for this one", "SnTe ends, before relaxing and in one cell of its face, in SnTe, SnTe at 2.2 Å", "As₂Se₃ ends, before relaxing and in one cell of its face, in Se₂, As₂Se at 1.0 Å, As₂Se at 2.2 Å, Se₂ at 3.0 Å"], "other_endings": [], "bonding": "shortest distance across 3.37 Å (Se–Sn, the film's atom first); contacts within 1.17 times their covalent radii and 0.7 Å of both atoms' shortest: none", "structure": {"cell_A": [[4.481, 0.0, 0.0], [0.0, 12.674, 0.0], [0.0, 0.0, 60.48]], "symbols": "Sn Te Sn Te Sn Te Sn Te Sn Te Sn Te Sn Te Sn Te Sn Te Sn Te Sn Te Sn Te Sn Te Sn Te Sn Te Sn Te Sn Te Sn Te Sn Te Sn Te Se Se As As Se Se As As Se Se Se Se As As Se Se As As Se Se Se Se As As Se Se As As Se Se Se Se As As Se Se As As Se Se Se Se As As Se Se As As Se Se", "substrate_atoms": 40, "positions_from_the_learned_potential_A": [[2.24, 3.33, 7.77], [2.24, 6.26, 7.67], [0.0, 12.67, 9.7], [4.48, 3.12, 9.78], [2.24, 3.17, 12.15], [2.24, 0.0, 12.15], [0.0, 6.34, 14.4], [0.0, 3.17, 14.4], [2.24, 3.17, 16.64], [2.24, 0.0, 16.64], [0.0, 0.0, 18.88], [0.0, 3.17, 18.88], [2.24, 3.17, 21.12], [2.24, 6.34, 21.12], [0.02, 0.03, 23.28], [0.01, 3.14, 23.23], [2.25, 3.17, 25.67], [2.23, 12.62, 25.66], [0.02, 0.18, 27.75], [0.02, 3.12, 27.66], [2.24, 9.67, 7.77], [2.24, 12.6, 7.67], [0.0, 6.33, 9.7], [4.48, 9.46, 9.78], [2.24, 9.51, 12.15], [2.24, 6.34, 12.15], [0.0, 12.67, 14.4], [0.0, 9.51, 14.4], [2.24, 9.51, 16.64], [2.24, 6.34, 16.64], [0.0, 6.34, 18.88], [0.0, 9.51, 18.88], [2.24, 9.51, 21.12], [2.24, 12.67, 21.12], [0.01, 6.39, 23.28], [4.47, 9.48, 23.28], [2.25, 9.5, 25.77], [2.25, 6.29, 25.67], [0.04, 6.45, 27.76], [4.46, 9.43, 27.8], [4.44, 6.88, 52.81], [4.48, 12.65, 52.7], [1.56, 5.23, 51.98], [1.59, 1.64, 51.88], [2.49, 9.8, 51.82], [0.23, 3.44, 50.89], [3.82, 8.0, 50.77], [3.82, 11.53, 50.68], [2.21, 6.34, 49.95], [2.23, 0.54, 49.82], [2.03, 9.66, 47.94], [2.02, 3.87, 47.68], [0.45, 11.34, 47.09], [0.42, 2.23, 46.89], [4.0, 6.74, 46.87], [1.76, 0.4, 45.89], [2.66, 8.56, 45.86], [2.69, 5.01, 45.67], [4.27, 10.21, 45.08], [4.26, 3.32, 44.82], [4.43, 6.97, 43.06], [4.44, 0.1, 42.79], [1.52, 5.28, 42.2], [1.57, 1.74, 42.0], [2.46, 9.9, 41.99], [0.22, 3.56, 41.0], [3.81, 8.08, 40.99], [3.76, 11.62, 40.78], [2.2, 6.44, 40.2], [2.19, 0.63, 39.93], [2.03, 9.66, 38.17], [2.02, 3.87, 37.91], [0.45, 11.34, 37.32], [0.42, 2.23, 37.12], [4.0, 6.74, 37.1], [1.76, 0.4, 36.12], [2.66, 8.56, 36.09], [2.69, 5.01, 35.89], [4.27, 10.21, 35.3], [4.26, 3.32, 35.04], [4.46, 6.96, 33.18], [4.45, 0.02, 33.02], [1.54, 5.26, 32.36], [1.53, 1.71, 32.28], [2.44, 9.83, 32.02], [0.19, 3.53, 31.3], [3.85, 8.05, 31.09], [3.8, 11.6, 30.97], [2.25, 6.35, 30.27], [2.23, 0.65, 30.17]], "relaxed_positions_A": [[2.24, 3.33, 7.77], [2.24, 6.26, 7.67], [0.0, 12.67, 9.7], [4.48, 3.12, 9.78], [2.24, 3.17, 12.15], [2.24, 0.0, 12.15], [0.0, 6.34, 14.4], [0.0, 3.17, 14.4], [2.24, 3.17, 16.64], [2.24, 0.0, 16.64], [0.0, 0.0, 18.88], [0.0, 3.17, 18.88], [2.24, 3.17, 21.12], [2.24, 6.34, 21.12], [0.01, 0.11, 23.25], [-0.0, 3.13, 23.27], [2.24, 3.18, 25.69], [2.23, 12.64, 25.64], [-0.0, 0.21, 27.68], [0.0, 3.13, 27.71], [2.24, 9.67, 7.77], [2.24, 12.6, 7.67], [0.0, 6.33, 9.7], [4.48, 9.46, 9.78], [2.24, 9.51, 12.15], [2.24, 6.34, 12.15], [0.0, 12.67, 14.4], [0.0, 9.51, 14.4], [2.24, 9.51, 16.64], [2.24, 6.34, 16.64], [0.0, 6.34, 18.88], [0.0, 9.51, 18.88], [2.24, 9.51, 21.12], [2.24, 12.67, 21.12], [-0.0, 6.46, 23.26], [4.46, 9.47, 23.35], [2.26, 9.52, 25.79], [2.25, 6.3, 25.65], [0.01, 6.47, 27.7], [4.47, 9.43, 27.86], [4.61, 6.82, 52.8], [4.64, 12.59, 52.68], [1.73, 5.17, 51.97], [1.76, 1.57, 51.87], [2.66, 9.73, 51.8], [0.39, 3.38, 50.88], [3.99, 7.93, 50.76], [3.98, 11.47, 50.67], [2.38, 6.28, 49.94], [2.39, 0.48, 49.81], [2.19, 9.59, 47.93], [2.19, 3.81, 47.67], [0.61, 11.28, 47.08], [0.58, 2.16, 46.88], [4.16, 6.67, 46.86], [1.92, 0.33, 45.88], [2.82, 8.5, 45.85], [2.85, 4.95, 45.65], [4.43, 10.14, 45.06], [4.43, 3.26, 44.8], [4.6, 6.91, 43.04], [4.6, 0.03, 42.77], [1.69, 5.22, 42.19], [1.73, 1.68, 41.99], [2.62, 9.83, 41.98], [0.38, 3.5, 40.99], [3.97, 8.02, 40.97], [3.93, 11.56, 40.76], [2.36, 6.37, 40.18], [2.35, 0.57, 39.92], [2.19, 9.59, 38.15], [2.19, 3.81, 37.9], [0.61, 11.28, 37.31], [0.58, 2.16, 37.1], [4.16, 6.67, 37.09], [1.92, 0.33, 36.1], [2.82, 8.5, 36.08], [2.85, 4.95, 35.88], [4.43, 10.14, 35.29], [4.43, 3.26, 35.03], [4.49, 6.98, 33.21], [4.45, 0.05, 33.02], [1.56, 5.29, 32.4], [1.54, 1.74, 32.29], [2.47, 9.86, 32.05], [0.21, 3.56, 31.32], [3.87, 8.07, 31.1], [3.8, 11.65, 30.96], [2.27, 6.36, 30.3], [2.23, 0.69, 30.17]], "largest_force_eV_per_A": 0.019}, "notes_on_the_results": {"warnings": ["Over the whole zone, and with spin–orbit coupling, HSE06 leaves SnTe next to no gap, so it has no band edges to line up."], "why_null": "Values of hse06_gap_eV, bare_ionisation_energy_eV, bare_electron_affinity_eV, valence_offset_eV, conduction_offset_eV and alignment that aren't known to be sound are left out."}, "run_times": ["structure search with the learned potential PET-MAD and D3 (90 atoms): 195 s on 16 vCPUs (AMD EPYC).", "r²SCAN+rVV10 potentials and edges of a bulk crystal in our DFT code, 2 runs (2 to 20 atoms): 4 to 7 s each on 16 vCPUs (AMD EPYC).", "HSE06 band edges of a bulk crystal in our DFT code, 2 runs (2 to 20 atoms): 4 to 35 s each on 16 vCPUs (AMD EPYC).", "r²SCAN+rVV10 relaxation of a slab in our DFT code, 3 runs (40 to 90 atoms): 85 to 264 s each on 16 vCPUs (Intel Xeon).", "r²SCAN+rVV10 single point of a slab in our DFT code, 3 runs (40 to 90 atoms): 40 to 198 s each on 16 vCPUs (Intel Xeon).", "HSE06 band edges of SnTe, at listed points and over the zone, in our DFT code (2 atoms): 7 s on 16 vCPUs (AMD EPYC).", "HSE06 band edges of SnTe over the zone, without and with spin–orbit coupling, each started from r²SCAN, in our DFT code (2 atoms): 16 s on 16 vCPUs (Intel Xeon).", "HSE06 band edges of As₂Se₃, at listed points and over the zone, in our DFT code (20 atoms): 42 s on 16 vCPUs (Intel Xeon)."]}